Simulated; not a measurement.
{"title": "Diffusion of Au through ZrSi₂, as an interstitial", "series": ["Au in silicides, between the sites", "Guests in ZrSi₂, between the sites"], "method": "Plane-wave PAW DFT in our DFT code, in a neutral periodic cell of the ideal crystal, of fixed size, at 0 K, with no zero-point energy or spin–orbit coupling. The learned potential PET-MAD-S 1.6 proposed starting structures, and gives none of the values. r²SCAN relaxed them with quicker settings: a 2×2×2 k-mesh, a smearing of 0.2 eV, coarser grids, larger cores for a host's late metals, and plane waves that fade out around 390 eV. r²SCAN's energies are single points at those structures, on a 5×5×5 mesh (interpolated from a coarser one) with that cutoff at 450 eV and a search for lower electronic and magnetic states, and are extrapolated from a smearing of 0.1 eV to none. PBEsol, RPBE and optB86b-vdW gave single points on the coarse mesh, with spin only where r²SCAN has moments and with those structures stretched to each one's own lattice, and take r²SCAN's correction for the mesh.", "search": "The potential found 14 forms and tried 61 paths between them. r²SCAN then made 12 relaxations, screened the saddles that could matter by single points, and made 8 climbing-image elastic bands, from bent starts. No saddle's vibrations were calculated. The search lets the guest push out a host atom that stays near, but adds no other defect to the ideal crystal. This is diffusion through the perfect lattice, while in a real film grain boundaries are often much faster.", "definitions": "The migration barrier is the highest saddle of the lowest path found on which the guest can travel without end, over the defect's lowest form. The highest saddle over the guest's own element is the solution energy plus the barrier. The guest comes from face-centred cubic Au. A relaxation volume is by how much the defect would swell the crystal at a fixed shape (which the bulk modulus also assumes), and directions are on the conventional cell's three axes.", "known_errors": "Interstitials' barriers in compounds haven't been checked against measurements. In tests, a final mesh 1.6 times as dense moved 9 barriers by 0.01 eV on average (0.4% of their size, and 0.03 eV at most), and 21 vacancies' formation energies by 0.03 eV on average (1.4% of their size, and 0.13 eV at most). Cells of twice the size moved 14 barriers by 0.09 eV on average (3.0% of their size, and 0.39 eV at most), and 12 vacancies' formation energies by 0.07 eV on average (2.3% of their size, and 0.29 eV at most). VASP in our DFT code's place moved 7 barriers by 0.01 eV on average (0.3% of their size, and 0.02 eV at most), and 4 vacancies' formation energies by 0.01 eV on average (0.3% of their size, and 0.02 eV at most). The search can miss a lower path or form. Of 53 routes that a test searched again, twice as hard and with other potentials, 4 ended with a saddle or a resting form over 0.1 eV lower, and 2 with one that much higher, by up to 23% of the barrier. ", "host": {"name": "ZrSi₂", "structure": "ZrSi₂ type (C49)", "space_group": "Cmcm (63)", "r²SCAN lattice constants, Å": [3.688, 14.868, 3.666], "r²SCAN bulk modulus, GPa": 133, "supercell": "120 sites, at least 13.93 Å from their images", "formation energy, eV per atom": {"r²SCAN": -0.66, "PBEsol": -0.76, "RPBE": -0.63, "optB86b-vdW": -0.67}, "r²SCAN mean Bader charges, e": {"Zr": 1.44, "Si": -0.72}, "r²SCAN chemical potentials, in eV from the pure elements'": {"Zr-rich (where Si vacancies cost nothing)": {"Zr": -0.4, "Si": -0.79}, "Si-rich": {"Zr": -1.99, "Si": 0.0}}}, "values": {"migration barrier, eV": {"r²SCAN": 1.67, "PBEsol": 1.54, "RPBE": 1.44, "optB86b-vdW": 1.54}, "solution energy, eV": {"r²SCAN": 1.91, "PBEsol": 1.92, "RPBE": 1.99, "optB86b-vdW": 2.04}, "highest saddle over the guest's own element, eV": {"r²SCAN": 3.58, "PBEsol": 3.46, "RPBE": 3.42, "optB86b-vdW": 3.58}, "directions": "That barrier is for travel along [1 0 0] or any equivalent.", "migration barrier within the (0 1 0) plane or any equivalent, eV": {"r²SCAN": 1.77, "PBEsol": 1.72, "RPBE": 1.6, "optB86b-vdW": 1.73}, "migration barrier in all three dimensions (an upper bound), eV": {"r²SCAN": 3.86, "PBEsol": 3.87, "RPBE": 3.56, "optB86b-vdW": 3.79}, "agreement": "r²SCAN, PBEsol, RPBE and optB86b-vdW put the migration barrier from 1.44 to 1.67 eV, a spread of 14% of r²SCAN's value."}, "rates": {"about": "Each is log₁₀ of a rate in s⁻¹, as ν exp(−E/kT) with that functional's energy. ν is 5.2 THz, the frequency in a sine-shaped well of the limiting hop's r²SCAN height, length and mass. That leaves out the entropy and the number of equivalent hops, which can add two or more decades, and an error of 0.1 eV is 0.75 decades at 400 °C.", "one interstitial's passages over the highest saddle": {"100 °C": {"r²SCAN": -9.8, "PBEsol": -8.0, "RPBE": -6.7, "optB86b-vdW": -8.0}, "400 °C": {"r²SCAN": 0.2, "PBEsol": 1.2, "RPBE": 2.0, "optB86b-vdW": 1.2}, "800 °C": {"r²SCAN": 4.9, "PBEsol": 5.5, "RPBE": 6.0, "optB86b-vdW": 5.5}}}, "the lowest form, in r²SCAN": {"form": "The guest lies off the sites, 1.98 Å from the nearest.", "guest's nearest atoms' distances, Å": {"Si": [2.38, 2.38, 2.38, 2.38, 2.42], "Zr": [2.93, 3.01, 3.01, 3.01, 3.01]}, "guest's Bader charge, e": -2.11, "guest's Bader volume, Å³": 22.0, "guest's moment, μB": 0.0, "relaxation volume, Å³": 22.2, "atoms around the guest (x y z from it, Å)": "Si 0.00 0.76 2.26; Si 0.00 0.76 -2.26; Si -2.25 0.79 0.00; Si 2.25 0.79 0.00; Si 0.00 -2.42 0.00; Zr 0.00 2.93 0.00; Zr -1.88 -1.40 1.88; Zr -1.88 -1.40 -1.88; Zr 1.88 -1.40 -1.88; Zr 1.88 -1.40 1.88"}, "the highest saddle, in r²SCAN": {"on a hop in which": "an atom of Si moves 1.82 Å and an atom of Si moves 1.8 Å", "guest's nearest atoms' distances, Å": {"Si": [2.3, 2.49, 2.54, 2.78], "Zr": [2.78, 2.9]}, "guest's Bader charge, e": -1.35, "guest's Bader volume, Å³": 21.8, "guest's moment, μB": 0.0, "relaxation volume, Å³": 22.1, "atoms around the guest (x y z from it, Å)": "Si -2.09 0.59 -0.76; Si 1.70 0.05 1.82; Si 1.70 0.04 -1.89; Zr 1.73 -2.17 -0.06; Si -2.05 0.05 1.89; Zr -0.23 2.25 1.82; Zr -2.13 -2.12 -0.02; Zr -0.19 2.27 -1.97; Si -0.20 -2.84 1.76; Si -0.24 -2.78 -1.88; Si 1.63 2.96 -0.06"}, "path": {"about": "Energies here are r²SCAN's with the quicker settings, over form A, which is the lowest with the final ones. These hops can be repeated without end, and each round advances the guest by 3.69 Å along [1 0 0] on average.", "forms": {"A": {"energy, eV": 0.0, "form": "The guest lies off the sites, 1.98 Å from the nearest."}, "B": {"energy, eV": 0.58, "form": "The guest is on a site of Si, 0.23 Å from its centre. An atom of Si (2.3 Å from the guest) lies off the sites, 2.3 Å from an atom of Si."}, "C": {"energy, eV": 0.75, "form": "The guest is on a site of Si, 0.05 Å from its centre. An atom of Si (4.2 Å from the guest) lies off the sites, 2.32 Å from an atom of Si."}}, "hops": [{"from": "A", "to": "B", "in which": "the guest moves 1.82 Å and an atom of Si moves 1.77 Å", "top, eV": 1.33}, {"from": "B", "to": "C", "in which": "an atom of Si moves 1.82 Å and an atom of Si moves 1.8 Å", "top, eV": 1.62}, {"from": "C", "to": "C", "in which": "an atom of Si moves 1.75 Å and an atom of Si moves 1.75 Å", "top, eV": 1.52}, {"from": "C", "to": "B", "in which": "an atom of Si moves 1.82 Å and an atom of Si moves 1.8 Å", "top, eV": 1.62}, {"from": "B", "to": "A", "in which": "the guest moves 1.82 Å and an atom of Si moves 1.77 Å", "top, eV": 1.33}]}, "run_times": ["r²SCAN relaxation of the perfect supercell, in our DFT code (120 atoms): 83 s on 16 vCPUs (AMD EPYC).", "r²SCAN single points at the full cutoff, on the fine mesh with a search for lower electronic states, and on the coarse mesh, in our DFT code, 7 runs (120 to 121 atoms): 29 to 37 s each on one H100.", "single points in PBEsol, RPBE, optB86b-vdW, in our DFT code, 2 runs (120 to 121 atoms): 11 to 32 s each on one H100.", "relaxations of a reference crystal or molecule in each functional, in our DFT code, 8 runs (1 to 8 atoms): 6 to 79 s each on 8 vCPUs (AMD EPYC, Intel Xeon).", "a search for forms and paths with the learned potential PET-MAD-S 1.6, which only proposes structures (121 atoms): 1,054 s on 8 vCPUs (Intel Xeon).", "a stretch of the search for the lowest path, which is many r²SCAN relaxations and elastic bands, in our DFT code (121 atoms): 217 s on one H100."]}